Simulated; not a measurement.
{"series": "Clusters of 2 atoms on Al(111)", "what_changes": "the metal", "about": "These values are gathered from the members' own records, and the series may have further members that aren't given here. A pair of members is compared in the methods that have both. The methods disagree on it if two put it in opposite orders, each by more than any stated margin, and it's otherwise too close to tell if one is within that margin. Signs are counted likewise. A percentage is null where the mean size is within the margin. Agreement between methods doesn't show that they're right.", "quantities": [{"quantity": "heaped less flat, for the whole cluster (positive if flat is lower), in eV", "methods_and_checks": ["Slab DFT in our DFT code, on the lowest flat and heaped clusters that a search with learned potentials and DFT found. Each semilocal method relaxed those, and any hybrid's or VASP's values are single points. A positive binding is a gain. One that breaks or much stretches a bond of the slab counts as reacted, and is used only where no other was found, or where most clusters react. A cluster is heaped if an atom sits on top of others, or stands over 1.2 Å above one and clearly further from the slab, so an upright one counts. Any other is called flat, and can be tilted, puckered or even three-dimensional. Either may be a saddle. This method missed our own marks against measurements. In r²SCAN+rVV10, dimers' binding on metals had a median error of 47% (0.09 eV; always guessing the measured median gives 34%), too strong in 6 of 14, with the right sign in 10 of 11 changes over 0.1 eV. Lone atoms' binding, nearly all on metals, had a median error of 26% (0.53 eV; always guessing the measured median gives 15%), too strong in 21 of 26, with the right sign in 48 of 62 changes over 0.1 eV. Whether the flat cluster of six is the lower gave the observed wetting in 50 of 59 pairs, and wrongly said 'wets' in 9 and 'does not wet' in 0, while guessing that metals alone are wetted gets 50. No nitride, silica or passivated face was among these. The search can miss a form's lowest cluster, and the slab, its mesh or a sheet's cell can be too small. A search of twice the effort from another seed, on 25 random pairs whose surface mostly stays intact, ended over 0.1 eV lower for 8 of 129 structures and as much higher for 1 (by at most 1.2 eV, or 11% of that one's binding against free atoms). It found 6 forms that the first hadn't, and missed 3. With a denser mesh (and a metal one layer thicker) or a wider sheet, the binding per atom of 12 clusters of four against free atoms moved by at most 0.09 eV (2%). Heaped less flat moved by at most 0.11 eV (10% of its mean size), but for one case whose new search missed the lowest heap, by 2.0 eV."], "members": [{"member": "Ag", "r²SCAN+rVV10": 1.32, "RPBE": 0.91, "PBEsol": 1.38}, {"member": "Au", "r²SCAN+rVV10": 1.64, "RPBE": 1.19, "PBEsol": 1.71}, {"member": "Mg", "r²SCAN+rVV10": 0.98, "RPBE": 0.75, "PBEsol": 1.0}, {"member": "Pt", "note": "Its own record lists doubts.", "r²SCAN+rVV10": 3.85, "RPBE": 3.32, "PBEsol": 3.9}, {"member": "Zn", "r²SCAN+rVV10": 0.74, "RPBE": 0.36, "PBEsol": 0.75}], "agreement": {"margin": 0.05, "all methods": {"on_each_member's_sign": {"agree": 5, "disagree": 0}, "on_each_pair's_order": {"agree": 10, "disagree": 0}}, "RPBE against r²SCAN+rVV10": {"on_each_member's_sign": {"agree": 5, "disagree": 0}, "on_each_pair's_order": {"agree": 10, "disagree": 0}, "mean_difference": -0.4, "mean_absolute_difference_as_percent_of_the_mean_size": 23.4, "mean_absolute_difference_in_changes_between_members_as_percent_of_their_mean_size": 9.7}, "PBEsol against r²SCAN+rVV10": {"on_each_member's_sign": {"agree": 5, "disagree": 0}, "on_each_pair's_order": {"agree": 10, "disagree": 0}, "mean_difference": 0.042, "mean_absolute_difference_as_percent_of_the_mean_size": 2.5, "mean_absolute_difference_in_changes_between_members_as_percent_of_their_mean_size": 2.3}}}, {"quantity": "binding per atom, against lone adatoms, in eV", "methods_and_checks": ["Slab DFT in our DFT code, on the lowest flat and heaped clusters that a search with learned potentials and DFT found. Each semilocal method relaxed those, and any hybrid's or VASP's values are single points. A positive binding is a gain. One that breaks or much stretches a bond of the slab counts as reacted, and is used only where no other was found, or where most clusters react. A cluster is heaped if an atom sits on top of others, or stands over 1.2 Å above one and clearly further from the slab, so an upright one counts. Any other is called flat, and can be tilted, puckered or even three-dimensional. Either may be a saddle. This method missed our own marks against measurements. In r²SCAN+rVV10, dimers' binding on metals had a median error of 47% (0.09 eV; always guessing the measured median gives 34%), too strong in 6 of 14, with the right sign in 10 of 11 changes over 0.1 eV. Lone atoms' binding, nearly all on metals, had a median error of 26% (0.53 eV; always guessing the measured median gives 15%), too strong in 21 of 26, with the right sign in 48 of 62 changes over 0.1 eV. Whether the flat cluster of six is the lower gave the observed wetting in 50 of 59 pairs, and wrongly said 'wets' in 9 and 'does not wet' in 0, while guessing that metals alone are wetted gets 50. No nitride, silica or passivated face was among these. The search can miss a form's lowest cluster, and the slab, its mesh or a sheet's cell can be too small. A search of twice the effort from another seed, on 25 random pairs whose surface mostly stays intact, ended over 0.1 eV lower for 8 of 129 structures and as much higher for 1 (by at most 1.2 eV, or 11% of that one's binding against free atoms). It found 6 forms that the first hadn't, and missed 3. With a denser mesh (and a metal one layer thicker) or a wider sheet, the binding per atom of 12 clusters of four against free atoms moved by at most 0.09 eV (2%). Heaped less flat moved by at most 0.11 eV (10% of its mean size), but for one case whose new search missed the lowest heap, by 2.0 eV."], "members": [{"member": "Ag", "r²SCAN+rVV10": 0.16, "RPBE": 0.09, "PBEsol": 0.15}, {"member": "Al", "r²SCAN+rVV10": 0.2, "RPBE": 0.17, "PBEsol": 0.2}, {"member": "Au", "r²SCAN+rVV10": 0.1, "RPBE": 0.03, "PBEsol": 0.1}, {"member": "Bi", "r²SCAN+rVV10": -0.1, "RPBE": -0.11, "PBEsol": -0.07}, {"member": "Co", "r²SCAN+rVV10": 0.32, "RPBE": 0.24}, {"member": "Cu", "r²SCAN+rVV10": 0.24, "RPBE": 0.17, "PBEsol": 0.22}, {"member": "In", "r²SCAN+rVV10": 0.1, "RPBE": 0.05, "PBEsol": 0.1}, {"member": "Ir", "note": "The surface reacts, and a lower structure may well have been missed.", "r²SCAN+rVV10": 0.28, "RPBE": 0.11, "PBEsol": 0.14}, {"member": "Mg", "r²SCAN+rVV10": 0.14, "RPBE": 0.14, "PBEsol": 0.14}, {"member": "Mn", "note": "A reacted structure lies 0.9 eV lower in r²SCAN+rVV10. Its own record lists doubts.", "r²SCAN+rVV10": 0.22, "RPBE": 0.26, "PBEsol": 0.37}, {"member": "Mo", "note": "Its own record lists doubts.", "r²SCAN+rVV10": 0.87, "RPBE": 0.9, "PBEsol": 1.04}, {"member": "Nb", "note": "Its own record lists doubts.", "r²SCAN+rVV10": 1.05, "PBEsol": 1.21}, {"member": "Ni", "r²SCAN+rVV10": 0.23, "RPBE": 0.16}, {"member": "Pd", "note": "Its own record lists doubts.", "r²SCAN+rVV10": 0.09, "RPBE": 0.04, "PBEsol": 0.09}, {"member": "Pt", "note": "Its own record lists doubts.", "r²SCAN+rVV10": 0.06, "RPBE": 0.0, "PBEsol": 0.11}, {"member": "Re", "note": "A reacted structure lies 3.2 eV lower in r²SCAN+rVV10. Its own record lists doubts.", "r²SCAN+rVV10": 0.94, "RPBE": 0.77, "PBEsol": 0.9}, {"member": "Rh", "note": "The surface reacts, and a lower structure may well have been missed.", "r²SCAN+rVV10": 0.32, "RPBE": 0.16, "PBEsol": 0.18}, {"member": "Sb", "r²SCAN+rVV10": -0.16, "RPBE": -0.17, "PBEsol": -0.13}, {"member": "Ta", "note": "Its own record lists doubts.", "r²SCAN+rVV10": 1.31, "RPBE": 1.21, "PBEsol": 1.33}, {"member": "Ti", "r²SCAN+rVV10": 0.45, "PBEsol": 0.7}, {"member": "W", "note": "Its own record lists doubts.", "r²SCAN+rVV10": 1.36, "RPBE": 1.25, "PBEsol": 1.37}, {"member": "Zn", "r²SCAN+rVV10": 0.17, "RPBE": 0.09, "PBEsol": 0.16}], "agreement": {"margin": 0.04, "RPBE against r²SCAN+rVV10": {"on_each_member's_sign": {"agree": 17, "disagree": 0, "too_close_to_tell": 3}, "on_each_pair's_order": {"agree": 148, "disagree": 5, "too_close_to_tell": 37}, "mean_difference": -0.0645, "mean_absolute_difference_as_percent_of_the_mean_size": 19.4, "mean_absolute_difference_in_changes_between_members_as_percent_of_their_mean_size": 15.7}, "PBEsol against r²SCAN+rVV10": {"on_each_member's_sign": {"agree": 20, "disagree": 0}, "on_each_pair's_order": {"agree": 154, "disagree": 4, "too_close_to_tell": 32}, "mean_difference": 0.0255, "mean_absolute_difference_as_percent_of_the_mean_size": 14.8, "mean_absolute_difference_in_changes_between_members_as_percent_of_their_mean_size": 20.8}}}, {"quantity": "energy per atom over the bulk metal, in eV", "methods_and_checks": ["Slab DFT in our DFT code, on the lowest flat and heaped clusters that a search with learned potentials and DFT found. Each semilocal method relaxed those, and any hybrid's or VASP's values are single points. A positive binding is a gain. One that breaks or much stretches a bond of the slab counts as reacted, and is used only where no other was found, or where most clusters react. A cluster is heaped if an atom sits on top of others, or stands over 1.2 Å above one and clearly further from the slab, so an upright one counts. Any other is called flat, and can be tilted, puckered or even three-dimensional. Either may be a saddle. This method missed our own marks against measurements. In r²SCAN+rVV10, dimers' binding on metals had a median error of 47% (0.09 eV; always guessing the measured median gives 34%), too strong in 6 of 14, with the right sign in 10 of 11 changes over 0.1 eV. Lone atoms' binding, nearly all on metals, had a median error of 26% (0.53 eV; always guessing the measured median gives 15%), too strong in 21 of 26, with the right sign in 48 of 62 changes over 0.1 eV. Whether the flat cluster of six is the lower gave the observed wetting in 50 of 59 pairs, and wrongly said 'wets' in 9 and 'does not wet' in 0, while guessing that metals alone are wetted gets 50. No nitride, silica or passivated face was among these. The search can miss a form's lowest cluster, and the slab, its mesh or a sheet's cell can be too small. A search of twice the effort from another seed, on 25 random pairs whose surface mostly stays intact, ended over 0.1 eV lower for 8 of 129 structures and as much higher for 1 (by at most 1.2 eV, or 11% of that one's binding against free atoms). It found 6 forms that the first hadn't, and missed 3. With a denser mesh (and a metal one layer thicker) or a wider sheet, the binding per atom of 12 clusters of four against free atoms moved by at most 0.09 eV (2%). Heaped less flat moved by at most 0.11 eV (10% of its mean size), but for one case whose new search missed the lowest heap, by 2.0 eV."], "members": [{"member": "Ag", "r²SCAN+rVV10": 0.62, "RPBE": 0.17, "PBEsol": 0.43}, {"member": "Al", "r²SCAN+rVV10": 0.67, "RPBE": 0.53, "PBEsol": 0.63}, {"member": "Au", "r²SCAN+rVV10": 0.02, "RPBE": -0.45, "PBEsol": -0.14}, {"member": "Co", "r²SCAN+rVV10": 1.41, "RPBE": 0.99}, {"member": "Cu", "r²SCAN+rVV10": 0.82, "RPBE": 0.43, "PBEsol": 0.7}, {"member": "Ir", "note": "The surface reacts, and a lower structure may well have been missed.", "r²SCAN+rVV10": -1.25, "RPBE": -1.32, "PBEsol": -1.18}, {"member": "Mg", "r²SCAN+rVV10": 0.45, "RPBE": 0.39, "PBEsol": 0.38}, {"member": "Mo", "note": "Its own record lists doubts.", "r²SCAN+rVV10": 2.53, "RPBE": 2.09, "PBEsol": 2.43}, {"member": "Nb", "note": "Its own record lists doubts.", "r²SCAN+rVV10": 2.06, "PBEsol": 1.98}, {"member": "Ni", "r²SCAN+rVV10": 0.76, "RPBE": 0.32}, {"member": "Pd", "note": "Its own record lists doubts.", "r²SCAN+rVV10": -0.24, "RPBE": -0.65, "PBEsol": -0.32}, {"member": "Pt", "note": "Its own record lists doubts.", "r²SCAN+rVV10": -0.37, "RPBE": -0.81, "PBEsol": -0.43}, {"member": "Re", "note": "A reacted structure lies 3.2 eV lower in r²SCAN+rVV10. Its own record lists doubts.", "r²SCAN+rVV10": 2.9, "RPBE": 2.42, "PBEsol": 2.8}, {"member": "Rh", "note": "The surface reacts, and a lower structure may well have been missed.", "r²SCAN+rVV10": -1.35, "RPBE": -1.42, "PBEsol": -1.32}, {"member": "Ta", "note": "Its own record lists doubts.", "r²SCAN+rVV10": 2.69, "RPBE": 2.25, "PBEsol": 2.51}, {"member": "Ti", "r²SCAN+rVV10": 1.48, "PBEsol": 1.42}, {"member": "W", "note": "Its own record lists doubts.", "r²SCAN+rVV10": 3.34, "RPBE": 2.79, "PBEsol": 3.11}, {"member": "Zn", "r²SCAN+rVV10": 0.56, "RPBE": 0.23, "PBEsol": 0.47}], "agreement": {"margin": 0.04, "RPBE against r²SCAN+rVV10": {"on_each_member's_sign": {"agree": 15, "disagree": 0, "too_close_to_tell": 1}, "on_each_pair's_order": {"agree": 113, "disagree": 6, "too_close_to_tell": 1}, "mean_difference": -0.35, "mean_absolute_difference_as_percent_of_the_mean_size": 28.0, "mean_absolute_difference_in_changes_between_members_as_percent_of_their_mean_size": 10.8}, "PBEsol against r²SCAN+rVV10": {"on_each_member's_sign": {"agree": 15, "disagree": 0, "too_close_to_tell": 1}, "on_each_pair's_order": {"agree": 119, "disagree": 0, "too_close_to_tell": 1}, "mean_difference": -0.0912, "mean_absolute_difference_as_percent_of_the_mean_size": 7.8, "mean_absolute_difference_in_changes_between_members_as_percent_of_their_mean_size": 5.1}}}]}